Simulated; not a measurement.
{"film": "amorphous InGaZnO₄ (cooled at 270 K/ps)", "defect": "one added Cl", "series": "Added Cl atoms in amorphous InGaZnO₄ (cooled at 270 K/ps), from site to site", "method": "Plane-wave PAW DFT in our DFT code, at the one k-point (¼, ¼, ¼) and at the film's own fixed lattice. r²SCAN found the structures, with the middle of a smooth cutoff at 330 eV in the searches and then at 540 eV. HSE06, DD-PBE0 and HISS are single points at those structures, at 510 eV. DD-PBE0 has 1/ε∞ = 0.279 of exact exchange, by the film's calculated ε∞, and HISS is a double range-separated hybrid. An even number of electrons was relaxed without spin, and then tested for a lower magnetic state in r²SCAN, but not in the hybrids. \"HSE06, relaxed\" is no single point, but has each structure converged again in HSE06. At each charge DFT relaxed starting structures about the site. Where a first round of those gave a form of the wanted sort, with an even number of electrons, a learned potential proposed more. The lowest form of that sort was taken, which needn't be the lowest in the cell. Where hops were searched, it then settled, step by step, into any lower minimum that it reaches with its charge kept, either over less than 0.2 eV or, if that minimum is no hop away, by a way no higher than its lowest hop. The film wasn't annealed about it. Only the ion Cl⁻ was searched, between the film's atoms or in the place of an O that it pushes out. The first starts lay within about 3.5 Å of the chosen O, and were followed wherever they relaxed to. A hop moves the defect by over 1.5 Å, or changes which anions are bonded to each other. It keeps its charge all the way, and in r²SCAN has a barrier back of at least 0.15 eV. Ways on which the charge leaves for a band weren't aimed at, and don't count. A move of under 2.5 Å counts only if the ion both loses a metal and gains one. Changing places with an O was hardly searched. A hop may only cross the void that it's in, and leaving that can take several times as much, so the lowest doesn't show how mobile it is. A hop's barrier is r²SCAN's highest saddle over the start, with no zero-point energy or correction for images. Where it has several, those within 0.1 eV of that one were tested too, and some lower ones, as where its prefactor is large. Its rate adds the waiting time over any of them that lengthens the wait by a quarter or more in some method. An untested one may still be the slowest. A rate is along that one way, and counts no time in any minimum but the start. A hop's end may fall further. A single hop may be undone, so these aren't the activation energies of diffusion. Climbing-image nudged elastic bands (NEBs) ran towards the likeliest neighbouring minima. A saddle was sought at each hump, and any that converged was relaxed down both sides, until saddles, or NEBs with no hump, joined the two ends, or a few rounds had run. The lowest hops found are given, with each sort of end in turn. Rates are from harmonic transition-state theory with quantum modes and no thermal expansion, times Skodje and Truhlar's tunnelling factor for a parabolic barrier. A prefactor is one saddle's rate divided by exp(−barrier/kT), so it includes the zero-point energy, which the barrier leaves out. Every method's rate has r²SCAN's prefactor, in which any other mode within 15 cm⁻¹ of zero counts as 15. The modes are the whole cell's, at the lower cutoff. Structures and charges are r²SCAN's. A way that was still unjoined after a few rounds of NEBs was dropped, unless those put it under every joined hop, in which case more were run. In, Ga and Zn count as bonded to O, F or N within 2.65, 2.35 and 2.5 Å, and to Cl within 0.35 more. Two anions are bonded within 2.1 Å, or 2.3 with Cl. A metal's count of O leaves out an added O₂. Its bond to O is broken or made if it passes that length by 0.15 Å on both sides.", "film's_making": "The film is modelled by 8 cubic, periodic and stoichiometric cells of 168 atoms, with no surface and no hydrogen of their own. A learned potential cooled each from a melt, at 270 K/ps from 1,900 to 700 K, at no pressure. r²SCAN relaxed the cells to zero pressure, though a cube keeps a shear stress of about 1 GPa, and aged them: it put a vacancy (neutral, and +2) or a proton at each O, or a hydride beside each metal atom, relaxed, undid that and relaxed again, and kept any form that was over 0.04 eV lower with no O–O or metal–metal bond. A wider search can still find lower ones. A sputtered or ALD film isn't made so, and its structure may differ.", "known_errors": "At 14 sites of seven such defects in two compositions, r²SCAN's search was repeated with about twice the starts and paths. Two, of F and Cl in an O's place, found lower starts and hadn't ended. Of the others' 14 lowest barriers, eight stayed within 0.05 eV, and six fell, by 3 to 23%, so a lower hop is often missed. Converged again in cells four times as large, in r²SCAN at the lower cutoff, 13 barriers moved by 0.06 eV (root mean square; 4% of their mean), and one of them by about 20%. Another, which moves 26 atoms, didn't converge there. At the same structures, 94 r²SCAN barriers, none of them O₂'s, differed in VASP by 0.05 eV (root mean square; 4% of their mean), and the oxide ion's by 9%. Against the RPA at the same structures, 131 barriers of F, Cl, N₂ and the oxide ion differed by 8% in r²SCAN, 4% in HSE06, 5% in DD-PBE0 and 14% in HISS (root mean squares, over their mean of 1.3 eV). These defects' prefactors weren't tested, and nor was the harmonic approximation.", "lab_check": "We know of no measured barrier or rate that is surely this defect's, so these values are unchecked.", "cell": {"atoms": "In24 Ga24 Zn24 O96", "side_Å": 12.87, "film's_density_g/cm³": 5.75}, "site": "cell 4, site 79, an O that was chosen at random, apart from its cell's others, though its defect then led to a lower form of the cell", "charges": [{"charge": "−1", "start": {"it_is": "a chloride ion", "its_anions": [{"atom": "Cl", "its_metals_(and_how_many_O_each_has)": "In at 2.56 Å (5 O), In at 2.67 Å (4 O), Zn at 2.68 Å (3 O), Zn at 2.85 Å (5 O)", "Bader_charge_e": -0.65}]}, "search": "63 relaxations at neighbouring places, 36 NEBs and 30 saddles, some of which may be the same", "hops": [{"hop": "Cl moves to another place", "its_move_Å": 5.37, "its_metals": {"kept": "none", "lost": "In2Zn2", "gained": "InZn"}, "saddles_on_the_way": 2, "film's_change": {"furthest_move": "Cl by 5.37 Å", "move_over_0.5_Å": "1 Cl, 1 Ga, 4 O, 1 Zn and 1 In", "bonds_broken": "1 Ga–O and 1 Zn–O", "bonds_made": "2 In–O and 3 Ga–O"}, "saddle": {"its_unstable_mode_moves_most": "Cl", "its_anions": [{"atom": "Cl", "its_metals_(and_how_many_O_each_has)": "Zn at 2.47 Å (4 O), In at 2.63 Å (5 O), Ga at 2.64 Å (4 O)", "Bader_charge_e": -0.67}], "atoms_within_3.5_Å_of_the_moving_Cl_xyz": "Cl 0.00 0.00 0.00; Zn 0.64 -1.87 -1.49; O 0.17 2.04 -1.65; In -2.59 0.15 0.44; Ga -0.47 -2.11 1.52; O 1.06 -2.47 0.44; O -1.83 -0.96 2.05; Zn 0.67 2.96 -0.08; In 2.79 -1.40 0.90; O -2.32 2.14 0.79; Zn 1.43 1.15 -2.79; O 1.21 -0.73 -3.11; O 0.15 0.96 3.35", "imaginary_wavenumber_cm⁻¹": 34}, "end": {"it_is": "a chloride ion", "its_anions": [{"atom": "Cl", "its_metals_(and_how_many_O_each_has)": "Zn at 2.43 Å (4 O), In at 2.92 Å (5 O)", "Bader_charge_e": -0.71}]}, "end_over_the_start_eV": {"r²SCAN": 1.25, "HSE06": 1.43, "DD-PBE0": 1.46, "HISS": 1.6, "HSE06, relaxed": 1.43}, "barrier_eV": {"r²SCAN": 1.5, "HSE06": 1.66, "DD-PBE0": 1.69, "HISS": 1.87, "HSE06, relaxed": 1.66}, "barrier's_range_across_methods": {"eV": 0.37, "percent_of_their_mean": 22}, "zero-point_change_eV": -0.03, "rates": {"100 °C": {"prefactor_THz": 9.2, "log10_of_the_rate_per_second": {"r²SCAN": -7.2, "HSE06": -9.5, "DD-PBE0": -9.9, "HISS": -12.2, "HSE06, relaxed": -9.4}, "range_in_decades": 5.0}, "250 °C": {"prefactor_THz": 8.5, "log10_of_the_rate_per_second": {"r²SCAN": -1.5, "HSE06": -3.1, "DD-PBE0": -3.4, "HISS": -5.0, "HSE06, relaxed": -3.1}, "range_in_decades": 3.6}, "400 °C": {"prefactor_THz": 8.2, "log10_of_the_rate_per_second": {"r²SCAN": 1.7, "HSE06": 0.5, "DD-PBE0": 0.2, "HISS": -1.1, "HSE06, relaxed": 0.5}, "range_in_decades": 2.8}}}, {"hop": "Cl moves to another place", "its_move_Å": 3.0, "its_metals": {"kept": "Zn", "lost": "In2Zn", "gained": "Zn2"}, "saddles_on_the_way": 2, "film's_change": {"furthest_move": "Cl by 3.00 Å", "move_over_0.5_Å": "1 Cl, 9 O, 2 Ga, 2 Zn and 2 In", "bonds_broken": "1 In–O, 1 Ga–O and 5 Zn–O", "bonds_made": "4 In–O, 3 Ga–O and 2 Zn–O"}, "saddle": {"its_unstable_mode_moves_most": "Cl", "its_anions": [{"atom": "Cl", "its_metals_(and_how_many_O_each_has)": "Zn at 2.27 Å (3 O), Zn at 2.58 Å (3 O)", "Bader_charge_e": -0.64}], "atoms_within_3.5_Å_of_the_moving_Cl_xyz": "Cl 0.00 0.00 0.00; Zn 0.37 -1.86 -1.24; Zn -0.13 1.91 -1.73; O 1.85 -1.30 1.63; O -1.05 0.48 -2.60; O 0.82 2.84 -0.37; Zn 2.10 0.47 2.14; O 0.48 1.44 2.67; O -1.44 -2.53 -1.04; In -0.31 2.89 1.37", "imaginary_wavenumber_cm⁻¹": 55}, "end": {"it_is": "a chloride ion", "its_anions": [{"atom": "Cl", "its_metals_(and_how_many_O_each_has)": "Zn at 2.25 Å (3 O), Zn at 2.50 Å (3 O), Zn at 2.51 Å (4 O)", "Bader_charge_e": -0.63}]}, "end_over_the_start_eV": {"r²SCAN": 2.08, "HSE06": 2.22, "DD-PBE0": 2.2, "HISS": 2.17, "HSE06, relaxed": 2.22}, "barrier_eV": {"r²SCAN": 2.24, "HSE06": 2.4, "DD-PBE0": 2.4, "HISS": 2.39, "HSE06, relaxed": 2.4}, "barrier's_range_across_methods": {"eV": 0.16, "percent_of_their_mean": 7}, "zero-point_change_eV": 0.03, "rates": {"100 °C": {"prefactor_THz": 1.6, "log10_of_the_rate_per_second": {"r²SCAN": -18.0, "HSE06": -20.2, "DD-PBE0": -20.2, "HISS": -20.1, "HSE06, relaxed": -20.2}, "range_in_decades": 2.2}, "250 °C": {"prefactor_THz": 2.0, "log10_of_the_rate_per_second": {"r²SCAN": -9.2, "HSE06": -10.8, "DD-PBE0": -10.8, "HISS": -10.7, "HSE06, relaxed": -10.8}, "range_in_decades": 1.6}, "400 °C": {"prefactor_THz": 2.2, "log10_of_the_rate_per_second": {"r²SCAN": -4.4, "HSE06": -5.6, "DD-PBE0": -5.6, "HISS": -5.5, "HSE06, relaxed": -5.6}, "range_in_decades": 1.2}}, "notes": ["Much of the cell rearranges on the way, so its barrier and prefactor may depend strongly on the cell's size."]}], "barriers_of_the_other_hops_that_were_found,_in_r²SCAN_at_the_lower_cutoff_eV": [2.37, 3.25], "notes": ["While its hops were searched, it settled 0.61 eV under the first search's lowest form, in r²SCAN, and they start from there."]}], "note_on_the_runs": "A run of rough relaxations has up to four, with the time of all and the steps of the longest.", "run_times": ["rough r²SCAN relaxations of a search, in our DFT code, 36 runs (169 atoms): 203 to 2,283 s each on 4 vCPUs (AMD EPYC, Intel Xeon).", "rough r²SCAN bands, with their saddles and descents, in our DFT code, 88 runs (169 atoms): 164 to 7,472 s each on 4 vCPUs (AMD EPYC, Intel Xeon).", "r²SCAN saddle search and single point, in our DFT code, 2 runs (169 atoms): 260 to 877 s each on 8 vCPUs (AMD EPYC, Intel Xeon).", "single points in HSE06, DD-PBE0, HISS, with the search for lower states, in our DFT code, 4 runs (169 atoms): 44 to 55 s each on one H100.", "HSE06 saddle search and single point, in our DFT code, 2 runs (169 atoms): 33 to 107 s each on one H100.", "r²SCAN relaxation and single point, in our DFT code, 2 runs (169 atoms): 180 to 213 s each on 8 vCPUs (AMD EPYC).", "HSE06 relaxation and single point, in our DFT code, 2 runs (169 atoms): 23 to 30 s each on one H100.", "the whole cell's rough r²SCAN force constants, by finite differences, in our DFT code, 3 runs (169 atoms): 190 to 204 s each on one H100."]}